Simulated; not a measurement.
{"formula": "NaRa4CuO4(CO3)2", "space_group": "I-42m", "property": "orbital make-up of the electronic states", "method": {"name": "r²SCAN, with Löwdin's projections of the states", "program": "our DFT code", "known_error": "In our tests on 61 crystals, our DFT code and VASP agreed within 0.05 eV on a centre and 1 point on a share nine times in ten, but another choice of orbitals often changes a share by 10 to 60% of itself, and typically moves a centre by 0.1 eV, or by 0.3 for an early metal's d and 0.7 for a metal's p."}, "notes": ["Our DFT code projects the states on free atoms' orbitals, made orthogonal by Löwdin's method, and our own script averages over energy, so counts and shares are approximate.", "A shell's centre is the mean energy of the middle 80% of its filled states, over all its element's atoms, and its marks are the means around their 10% and 90% points. Its count includes its share of the bonds, so a formally empty shell has one too.", "What a shell has below the lowest energy that is counted, as in the 2s bands of N, O and F, is left out, so its count can be short.", "Energies are from the valence-band top, and states are counted down to −12 eV. A shell may have gaps between its marks, so its centre is a mean and needn't be a level. Weight in a distant band can pull a mark far out, and the centre too.", "The shares of the highest filled and the lowest empty state are means over any states that are degenerate with them. Those within 0.3 eV can differ, since a flatter band nearby can outweigh that state.", "The rest of the states lies in shells that aren't named, such as most elements' outer s, or in no orbital, as between the atoms. Most metals' empty p shells aren't projected on, so their neighbours' counts and shares take in part of that weight.", "The empty d shell of Ra is projected on for the shares, and not for the counts.", "The d shell of Ra is wide enough to take in part of the neighbours' states, so its weight in the filled states can be too high.", "The values leave out spin–orbit coupling.", "The remaining notes are on the crystal's structure and ground state.", "Nearly all the compounds of Ra from which the hull is built are copies of like elements' compounds, so a missing competing phase is likelier than usual.", "In our tests on oxides and fluorides of Cu or Ag that is beyond divalent, the gap in r²SCAN was typically 45 to 65% narrower than HSE06's, which may itself be too wide."], "values": {"filled_shells": {"Cu 3d": {"electrons_per_atom": 9.0, "centre_eV": -2.99, "lower_mark_eV": -4.3, "upper_mark_eV": -0.7}, "C 2p": {"electrons_per_atom": 1.4, "centre_eV": -6.65, "lower_mark_eV": -8.0, "upper_mark_eV": -6.3}, "O 2p": {"electrons_per_atom": 5.0, "centre_eV": -2.87, "lower_mark_eV": -7.5, "upper_mark_eV": -0.5}}, "shares_within_0.3_eV_of_the_valence_band_top_percent": {"O 2p": 87, "Cu 3d": 5, "Ra 6d": 5, "the rest": 3}, "shares_within_0.3_eV_of_the_conduction_band_bottom_percent": {"O 2p": 50, "Cu 3d": 36, "Ra 6d": 5, "the rest": 9}, "shares_of_the_highest_filled_state_percent": {"O 2p": 96, "Ra 6d": 3, "the rest": 1}, "shares_of_the_lowest_empty_state_percent": {"O 2p": 45, "Cu 3d": 37, "Ra 6d": 7, "the rest": 11}}, "structure": {"cell": {"a": 5.943, "c": 15.809}, "sites": [["Na", "2a", 0, 0, 0], ["Ra", "8h", 0, 0.5, 0.1186], ["Cu", "2b", 0, 0, 0.5], ["C", "4e", 0, 0, 0.2286], ["O", "4e", 0, 0, 0.1462], ["O", "8i", 0.134, 0.134, 0.2676], ["O", "8i", 0.2202, 0.2202, 0.5015]], "relaxed_in": "r²SCAN", "starting_structure": "a guess, made by putting other elements into another crystal's structure, with its cell estimated from like compounds, by learned potentials and a fit to DFT's volumes"}, "ground_state": {"method": "r²SCAN", "program": "our DFT code", "energy_above_hull_meV_per_atom": 0, "magnetic_order": "none"}, "run_times": {"this_property": ["Our DFT code, r²SCAN single point with density of states, 2 runs (18 atoms, 5×5×5 k-mesh, 10×10×10 k-mesh for the density of states): 84 s to 1.9 min each on 16 vCPUs (Intel Xeon).", "Of these, the runs added for the analysis of the shells (methods run: r²SCAN) used 22 vCPU-minutes.", "Of these, the runs added for the analysis of the band edges (methods run: r²SCAN) used 30 vCPU-minutes.", "A calculation may also rest on runs that weren't added for it."]}}